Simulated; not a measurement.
{"formula": "Y3W2N6", "space_group": "I4/mmm", "property": "Bader charges", "method": {"name": "r²SCAN, with Bader's analysis of the density", "program": "our DFT code", "known_error": "In our tests on over 100 crystals, our DFT code's and VASP's mean charges of an element differed by 0.01 e in the median, and by about 0.3 e at most, in perchlorates, where our DFT code's match a calculation with all the electrons."}, "notes": ["A Bader charge is not an oxidation state: in a salt it's usually smaller, and in an alloy it also counts how the atoms share the space.", "Our own script averages the atoms' charges, and gives any maximum of the density on a bond between two like atoms of a non-metal or metalloid to those atoms.", "Electrons between the atoms, as in an electride, count as an atom's unless the density has a maximum there.", "The values leave out spin–orbit coupling."], "values": {"mean_charges_e": {"Y": 2.02, "W": 2.09, "N": -1.71}, "mean_basin_volumes_Å3": {"Y": 13.3, "W": 11.8, "N": 13.5}}, "structure": {"cell": {"a": 3.929, "c": 18.7}, "sites": [["Y", "2a", 0, 0, 0], ["Y", "4e", 0, 0, 0.1824], ["W", "4e", 0, 0, 0.4061], ["N", "4e", 0, 0, 0.3005], ["N", "8g", 0, 0.5, 0.0858]], "relaxed_in": "r²SCAN", "starting_structure": "a guess, made by putting other elements into a known structure and scaling its cell"}, "ground_state": {"method": "r²SCAN", "program": "our DFT code", "energy_above_hull_meV_per_atom": 103, "magnetic_order": "none"}, "run_times": {"this_property": ["Our DFT code, r²SCAN single point with Bader charges (11 atoms, 675 k-points): 23 s on 4 vCPUs (AMD EPYC)."]}}